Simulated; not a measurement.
{"reaction": "Rh(acac)(cod) + CH4 → RhH(acac)(CH3)(cod)", "what": "Oxidative addition in the gas: the metal inserts into the C–H bond of CH4.", "abbreviations": {"acac": "acetylacetonate, C5H7O2", "cod": "1,5-cyclooctadiene, C8H12"}, "about": "One reaction of two uncharged molecules in the gas. The first is a precursor for atomic layer or chemical vapour deposition, a fragment of one or the product of its earlier exchanges, and the other a co-reactant, etchant, by-product or radical that it may meet. Such reactions run where doses overlap, and are only analogues of those on a surface. The reaction was listed by rule, so the same pair may react faster in another way, and its molecules may never have been made. Each is taken as a monomer, though some, such as BH3 and many of Al's, dimerise. Formulas show which atoms are joined, and no multiple bonds.", "method": {"program": "PySCF 2.15.1, in Gaussian basis sets with density fitting. Elements beyond Kr have scalar-relativistic core potentials, and lighter ones no relativity.", "search": "The learned potential OrbMol-v2 searched each molecule's shapes, conformers and spins. It sought the path from random guesses with the bonds half made, and by drawing the free molecules together, and followed each saddle down on both sides. Isomers of one complex are taken to interconvert freely.", "structures": "The lowest few forms of each molecule and the lowest path's saddles were relaxed in ωB97X-D3(BJ), in def2-TZVP with def2-SVP on C and H. So were that path's intermediates, and the reactants' complex and the deepest one where the potential binds them by over 34 kJ/mol, in one whole spin. That functional also gave the harmonic vibrations (by finite differences), the dipoles, the Mayer bond orders and the Hirshfeld charges, whose free atoms are spherical, spin-restricted Hartree–Fock ones.", "energies": "Single points on those structures in def2-TZVPD, with no counterpoise correction. ωB97M-V is the main method, and each molecule has the spin that is lowest in it. Open shells are unrestricted, and so is a singlet saddle, pair's complex or molecule with a partly filled d shell, where ωB97X-D3(BJ) finds that lower. Those states were tested for stability only in that functional, from which the others start. The d⁰ molecules of Cr, Ru and Os were tested too, unless a doubt says otherwise, but are taken as open shells only where all four functionals prefer that by 8 kJ/mol or more, since exact exchange favours it. Other singlet molecules are restricted and untested. r²SCAN has no exact exchange, and usually puts barriers too low. Spin–orbit coupling is left out, but for the levels of free O, OH and halogen atoms, which are from separate first-order PBE0 runs in our DFT code.", "thermal_terms": "Ideal gases at 1 bar, of rigid rotors with unscaled harmonic vibrations, each in one conformer. The entropy of modes under about 100 cm⁻¹ is damped by Grimme's formula. All the methods share these terms.", "rates": "Transition-state theory from the free reactants over each saddle, with Eckart's tunnelling. That is in series with their meeting, as hard spheres 5 Å across, and with the products' parting, by detailed balance with such a meeting (or for a single product, with its falling apart at kT/h). They're forward rates, in the limit of high pressure, with any complex in a steady state. An error of 10 kJ/mol changes one eightfold at 300 °C. The shared entropies' error can be tenfold too, and isn't in the spread."}, "known_errors": ["Against measurements on small molecules, ωB97M-V missed three of our five marks. Its reaction enthalpies are off by 7 kJ/mol on average (8%) in 27 cases with no transition metal, which passed, and by 20 (24%) in 14 with one, which missed. Its 16 rates of abstraction are off threefold on average, which passed. Its 12 other rates are off twentyfold, and their changes between like cases by 106%, which missed. The worst are its only two of transition metals: Ti(NMe2)4 with NH3 is ten million times too slow, for no known reason, and Fe(CO)4 with H2, which changes spin, 20,000 times too fast. Its 20 activation energies are off by 7 kJ/mol (42%), which missed. In that order CCSD(T), which lacks that Ti case, is off by 6%, 16%, elevenfold, eightfold and 21%. Four more cases have no calculated rate. Nearly all the rates are of silanes and germanes, and none is of Mo, W, Ru, Rh or Ir, nor of an exchange between centres, a silylation, an addition to an oxo or a transfer of O.", "In 47 random cases with a rate, most of them small, a separate search from other random starts gave one over ten times higher in 1 (2%), by 300,000 times, and over ten times lower in 2.", "DFT refines only the potential's lowest saddle for a stage, unless that fails. "], "molecules": {"Rh(acac)(cod)": {"spin": "singlet", "charges_e": ["Rh +0.34"], "dipole_D": 0.47, "symmetry_number": 2}, "CH4": {"spin": "singlet", "reacting_bonds": ["C–H 1.10 Å, order 1.00"], "dipole_D": 0.0, "symmetry_number": 12}, "RhH(acac)(CH3)(cod)": {"spin": "singlet", "reacting_bonds": ["Rh–C 2.03 Å, order 1.02", "Rh–H 1.52 Å, order 0.85"], "charges_e": ["Rh +0.42"], "dipole_D": 2.27, "symmetry_number": 1}}, "the_parted_bond_in_the_product": "C–H 2.38 Å, order 0.04", "reaction_enthalpy_at_298_K_kJ_mol": {"ωB97M-V": 107.4, "PW6B95-D3(BJ)": 121.7, "PBE0-D3(BJ)": 115.7, "r²SCAN-D4": 98.6, "range": "23.1 kJ/mol, 21% of their mean size", "signs": "agree"}, "of_which_zero_point_kJ_mol": 4.3, "reaction_entropy_at_298_K_J_mol_K": -135.4, "ωB97M-V_reaction_free_energy_at_1_bar_kJ_mol": {"100 °C": 158.1, "200 °C": 171.8, "300 °C": 185.3, "400 °C": 198.6}, "paths": [{"whole_spin": "singlet", "tries": 160, "path": "The lowest found. A lower one may exist.", "stages": [{"saddle_between": "the reactants' complex and the product, by descents on the potential, whose saddle is like this one", "imaginary_mode_cm-1": "940i", "enthalpy_over_the_free_reactants_at_298_K_kJ_mol": {"ωB97M-V": 155.5, "PW6B95-D3(BJ)": 167.7, "PBE0-D3(BJ)": 155.4, "r²SCAN-D4": 140.9, "range": "26.8 kJ/mol, 17% of their mean size", "signs": "agree"}, "of_which_zero_point_kJ_mol": -1.4, "entropy_at_298_K_J_mol_K": -134.7, "parting": ["C–H 1.58 Å, order 0.34"], "forming": ["Rh–C 2.13 Å, order 0.73", "Rh–H 1.55 Å, order 0.64"], "charge_on_the_first_reactants_atoms_e": 0.09, "structure_Å": "Rh 0.00 0.00 0.00; C -1.86 1.55 -3.86; H -2.43 1.04 -4.64; H -0.96 2.01 -4.31; H -2.46 2.36 -3.42; C -1.41 0.61 -2.75; O -0.80 1.15 -1.79; C -1.71 -0.77 -2.88; H -2.27 -1.06 -3.77; C -1.33 -1.80 -2.01; C -1.71 -3.22 -2.37; H -2.31 -3.65 -1.56; H -2.26 -3.29 -3.31; H -0.79 -3.83 -2.44; O -0.67 -1.70 -0.93; C 0.94 1.11 1.60; H 2.02 0.91 1.53; C 0.41 1.98 0.65; H 1.10 2.39 -0.10; C -0.91 2.72 0.78; H -0.76 3.62 1.40; H -1.17 3.07 -0.23; C -2.06 1.85 1.33; H -2.11 1.92 2.42; H -3.01 2.26 0.96; C -1.96 0.39 0.91; H -2.67 0.06 0.14; C -1.30 -0.59 1.64; H -1.55 -1.63 1.41; C -0.59 -0.39 2.96; H 0.02 -1.28 3.15; H -1.33 -0.33 3.79; C 0.32 0.85 2.96; H 1.12 0.72 3.70; H -0.24 1.75 3.28; C 1.87 -0.30 -0.97; H 2.80 0.04 -0.49; H 1.25 -0.84 0.38; H 2.02 -1.31 -1.38; H 1.65 0.38 -1.80"}]}], "rates": {"°C": [100, 200, 300, 400], "log10_rate_constant_cm3_per_molecule_and_s": {"ωB97M-V": [-35.0, -30.3, -27.2, -25.0], "PW6B95-D3(BJ)": [-36.7, -31.6, -28.3, -25.9], "PBE0-D3(BJ)": [-35.0, -30.3, -27.2, -25.0], "r²SCAN-D4": [-32.9, -28.7, -25.9, -23.8], "range": [3.8, 2.9, 2.4, 2.1]}, "ωB97M-V_log10_chance_per_collision": [-25.7, -21.1, -18.0, -15.9], "ωB97M-V_limited_at_300_°C_by": "a saddle", "ωB97M-V_tunnelling_factor_at_the_highest_saddle": [1.8, 1.4, 1.3, 1.2]}, "doubts": ["A single product has to lose its energy in collisions, so at a reactor's low pressure the rate can be far lower, or the product may fall apart in another way.", "Some of these results are doubtful; see the notes after them."], "notes_on_the_results": {"doubts": ["In ωB97X-D3(BJ) RhH(acac)(CH3)(cod) has a singlet form at least 127 kJ/mol lower, in which a new C–H bond has formed and a ligand has left the Rh, so it may not last."]}, "run_times": ["search over shapes, conformers and spins, with the learned potential OrbMol-v2, 2 runs (35 to 40 atoms): 163 to 294 s each on 16 vCPUs (AMD EPYC).", "ωB97X-D3(BJ) relaxations and vibrations, and single points in four functionals, in PySCF, 3 runs (35 to 40 atoms): 6,096 to 15,568 s each on 16 vCPUs (AMD EPYC).", "search over shapes, conformers and spins, with the learned potential OrbMol-v2 (5 atoms): 9 s on 4 vCPUs (Intel Xeon).", "ωB97X-D3(BJ) relaxations and vibrations, and single points in four functionals, in PySCF (5 atoms): 15 s on 4 vCPUs (AMD EPYC).", "search for a reaction's path, with the learned potential OrbMol-v2, 2 runs (40 atoms): 2,682 to 2,914 s each on 16 vCPUs (AMD EPYC).", "ωB97X-D3(BJ) saddle search and vibrations, and single points in four functionals, in PySCF (40 atoms): 11,254 s on 16 vCPUs (AMD EPYC)."]}